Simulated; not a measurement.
{"property": "cleavage with guests", "host": "RuAl", "host_structure": "B2", "plane": "(1 1 0)", "guest": "Ta on Al sites", "coverage": "1.99 per nm², which is 1 in 4 of the plane's own cells", "series": ["The cleavage of B2 RuAl on (1 1 0), with guests on Al sites, 1 in 4 cells", "The cleavage of B2 RuAl on (1 1 0), with Ta on Al sites"], "definition": "The guests lie in an ordered sheet at the cut. The work of separation is the energy to part the crystal at a cut, per unit area, and so is the sum of the two new faces' energies. The rigid one moves the two sides apart with no atom relaxed, and the traction is its slope with the opening. The relaxed work's change for each guest is the guest's energy on the new face less that in the crystal, which is the segregation energy in Rice and Wang's theory of embrittlement. A negative one weakens the crystal. The number of guests is fixed, as in a fast fracture, and every cell is neutral. The relaxed work takes them from their lowest form in the crystal to their lowest on a face, and the rigid one parts the crystal as it has relaxed around them. The rigid values are those of one cut. The cut one layer further along, or one that leaves the guests on the other half, can be weaker. Other defects of the same atoms in the crystal, such as an interstitial guest beside a vacancy, weren't searched, and may be lower. The z axis is the plane's normal, so a slab's upper face is (1 1 0).", "method": "r²SCAN in VASP 6.6.1 (a patched build), on 56 sites that are 14.8 Å thick, in a cell of 7.30 × 7.30 Å at 71°, with about 12.5 Å of vacuum once they're apart. The learned potential PET-MAD ranked the plane's cuts, of which r²SCAN's lowest was taken, and searched the clean faces for a reconstruction in this cell. It then relaxed the guest from the faces' outermost Al sites, and from each sort of Al site in the crystal, in 22 relaxations. r²SCAN relaxed the lowest forms, and every value and structure here is DFT's. In the crystal the plane's lattice and the cell's lean were held, and its height relaxed on the coarser mesh, so the traction at no opening isn't quite zero. Moments were tried with the guest in the crystal. In the guest's relaxations, the host's own atoms were given moments only on a face whose clean form has some. Proposed forms in which a layer peels off were left out, since in a metastable crystal they begin another phase. So were clean faces on which the search's heat or hard shakes had put an atom on another element's site, or sunk one metal below another, which takes diffusion. The slab's middle, with 8 of its atoms, was held as in the crystal. The rest was relaxed on 12 k-points, and the energy is on 32 k-points, with Methfessel–Paxton smearing of 0.2 eV and, where its faces differ, a dipole correction. A relaxation had that only if the slab has a gap and its two vacuum levels differ by over 1 eV. The closed cell has the same points in the plane, and its cut was opened by lengthening its third vector, with fewer points along that as it opens, which can move the curve's tail by up to 3% of the work. All values are from plane waves to 600 eV and the PAW datasets Ru_sv_GW, Al and Ta_sv_GW. Stresses were corrected for the basis's Pulay stress. Moments, parallel on each face, were tried on any d elements among the atoms that lose bonds. A magnetic state is given if it's over 4 meV lower, so where moments are just setting in, a traction can be too high by a few per cent of the peak. PBEsol, RPBE and r²SCAN+rVV10 repeated the key energies, and the traction at r²SCAN's peak, as single points on its structures, strained to their own lattices, but for r²SCAN+rVV10, which is on r²SCAN's. The other functionals had the starting moments of r²SCAN's magnetic states, and tried no others. Bader's charges are from critic2. Neighbours are listed out to 3.15 Å, or to 1.22 times the nearest one's distance if that is more, and gaps are those on the k-mesh. There is no spin–orbit coupling, zero-point motion or temperature.", "known_errors": "Values of this sort haven't been checked against measurements. In a few tests, a finer k-mesh, a thicker slab or single points in a second code, our DFT code, moved a guest's change in the relaxed work by about 0.01 eV, or under 1% of its cell's work. A harder search of 9 random cases moved none by over 0.01 eV. Those forms are included, but a face, or a guest on a site, may have a lower one too. The changes in the rigid work and the traction depend far more on the guest's form, and on how it lies to the cut: with N in AlN, two equally low forms give the first as 0.0 and −1.0 eV. ", "doubts": ["Some of these results are doubtful; see the notes after them."], "change_in_the_relaxed_work_eV_per_guest": {"r2SCAN": 0.53, "PBEsol": 0.47, "RPBE": 0.48, "r2SCAN+rVV10": 0.59}, "agreement_on_that_change": "The methods agree on the sign. They span 0.12 eV, or 23% of their mean size.", "change_in_the_relaxed_work_percent": {"r2SCAN": 3.5, "PBEsol": 3.0, "RPBE": 3.6, "r2SCAN+rVV10": 3.4}, "change_in_the_rigid_work_eV_per_guest": {"r2SCAN": 0.62, "PBEsol": 0.56, "RPBE": 0.56, "r2SCAN+rVV10": 0.67}, "change_in_the_peak_traction_percent": {"r2SCAN": 3.3, "PBEsol": 4.1, "RPBE": 4.3, "r2SCAN+rVV10": 3.4}, "agreement_on_the_traction's_change": "The methods agree on the sign. They span 1 percentage points, or 26% of their mean size.", "relaxed_work_of_separation_J_per_m2": {"with_guests": {"r2SCAN": 5.04, "PBEsol": 5.22, "RPBE": 4.27, "r2SCAN+rVV10": 5.62}, "clean": {"r2SCAN": 4.87, "PBEsol": 5.06, "RPBE": 4.12, "r2SCAN+rVV10": 5.44}}, "peak_traction_GPa": {"with_guests": {"r2SCAN": 36.5, "PBEsol": 36.3, "RPBE": 31.4, "r2SCAN+rVV10": 37.9}, "clean": {"r2SCAN": 35.3, "PBEsol": 34.9, "RPBE": 30.1, "r2SCAN+rVV10": 36.6}}, "cut": {"bonds_broken_in_the_cell": "16 Ru–Al of 2.58 Å, 8 Ru–Ru of 2.98 Å, 8 Al–Al of 2.98 Å", "outermost_atoms": "4 Ru + 4 Al on both faces", "gap_between_its_atomic_planes_ang": 2.11}, "perfect_crystal_r2SCAN": {"space_group": "Pm-3m (221)", "conventional_cell_to_which_the_indices_refer": {"a_ang": 2.981}, "atoms": [{"element": "Ru", "neighbours_ang": "8 Al at 2.582, 6 Ru at 2.981", "bader_charge_e": -2.05}, {"element": "Al", "neighbours_ang": "8 Ru at 2.582, 6 Al at 2.981", "bader_charge_e": 2.05}]}, "guest_in_the_crystal_r2SCAN": {"distance_from_the_cut's_middle_ang": 1.07, "neighbours_ang": "4 Ru at 2.619, 4 Ru at 2.630, 2 Al at 2.959, 4 Al at 3.001", "bader_charge_e": 1.4, "expansion_along_the_normal_ang": 0.06, "starts_on_the_coarser_mesh": [{"start": "one of the search's", "ended": "as the one given"}], "structure": {"cell_ang": [[5.962, -4.216, 0.0], [5.962, 4.216, 0.0], [0.0, -2.108, 14.816]], "atoms_ang": ["Ru 0.005 2.107 1.059", "Al -1.490 0.008 1.066", "Ru -0.001 4.222 3.181", "Al -1.490 2.111 3.182", "Ru 0.000 6.323 5.297", "Al -1.490 4.215 5.293", "Ru -0.004 8.432 7.397", "Al -1.490 6.324 7.406", "Ru -0.002 10.544 9.520", "Al -1.490 8.429 9.518", "Ru 0.018 12.649 11.604", "Al -1.490 10.531 11.633", "Ru 0.021 14.787 13.757", "Ru 2.963 2.106 1.096", "Al 1.490 -0.002 1.076", "Ru 2.983 4.212 3.180", "Al 1.470 2.109 3.202", "Ru 2.985 6.323 5.303", "Al 1.490 4.215 5.293", "Ru 2.981 8.433 7.403", "Al 1.490 6.324 7.407", "Ru 2.981 10.533 9.518", "Al 1.470 8.431 9.498", "Ru 2.976 12.648 11.641", "Al 1.490 10.541 11.624", "Ru 2.960 14.724 13.759", "Al 1.468 12.647 13.758", "Ru 5.979 2.106 1.096", "Al 4.471 -0.011 1.070", "Ru 5.960 4.212 3.180", "Al 4.471 2.107 3.190", "Ru 5.958 6.323 5.303", "Al 4.471 4.215 5.287", "Ru 5.962 8.433 7.403", "Al 4.471 6.324 7.413", "Ru 5.961 10.533 9.518", "Al 4.471 8.432 9.509", "Ru 5.967 12.648 11.641", "Al 4.471 10.550 11.630", "Ru 5.983 14.724 13.759", "Al 4.471 12.647 13.758", "Ru 8.938 2.107 1.059", "Al 7.453 -0.002 1.076", "Ru 8.943 4.222 3.181", "Al 7.473 2.109 3.202", "Ru 8.943 6.323 5.297", "Al 7.453 4.215 5.293", "Ru 8.947 8.432 7.397", "Al 7.453 6.324 7.407", "Ru 8.945 10.544 9.520", "Al 7.473 8.431 9.498", "Ru 8.925 12.649 11.604", "Al 7.453 10.541 11.624", "Ru 8.922 14.787 13.757", "Al 7.475 12.647 13.758", "Ta -1.490 12.647 13.758"]}}, "guest_on_a_face_r2SCAN": {"face": "upper", "height_over_the_host's_outermost_atom_ang": -0.04, "neighbours_ang": "2 Ru at 2.555, 4 Ru at 2.610, 4 Al at 2.970", "bader_charge_e": 1.16, "moment_muB": -0.03, "work_function_eV": {"upper_face": 4.79, "lower_face": 4.77}, "moment_muB_per_cell": 1.77, "starts_on_the_coarser_mesh": [{"start": "one of the search's", "ended": "as the one given"}], "structure": {"cell_ang": [[5.962, -4.216, 0.0], [5.962, 4.216, 0.0], [0.0, 0.0, 25.1]], "atoms_ang": ["Ru 0.000 2.107 6.250", "Al -1.490 -0.001 6.297", "Ru 0.001 4.215 8.375", "Al -1.490 2.107 8.350", "Ru 0.002 6.322 10.456", "Al -1.490 4.215 10.470", "Ru 0.001 8.431 12.574", "Al -1.490 6.323 12.574", "Ru -0.003 10.548 14.692", "Al -1.490 8.431 14.683", "Ru 0.002 12.646 16.801", "Al -1.490 10.515 16.800", "Ru 0.033 14.766 18.914", "Ru 2.982 2.107 6.250", "Al 1.491 -0.001 6.297", "Ru 2.981 4.215 8.373", "Al 1.491 2.107 8.349", "Ru 2.981 6.323 10.456", "Al 1.492 4.215 10.469", "Ru 2.982 8.431 12.574", "Al 1.491 6.323 12.574", "Ru 2.985 10.529 14.692", "Al 1.473 8.431 14.671", "Ru 2.975 12.646 16.786", "Al 1.491 10.538 16.781", "Ru 2.949 14.743 18.914", "Al 1.476 12.646 18.907", "Ru 5.962 2.107 6.250", "Al 4.472 -0.001 6.299", "Ru 5.963 4.215 8.373", "Al 4.472 2.107 8.350", "Ru 5.964 6.323 10.456", "Al 4.472 4.215 10.466", "Ru 5.963 8.431 12.574", "Al 4.472 6.323 12.574", "Ru 5.959 10.529 14.692", "Al 4.472 8.431 14.688", "Ru 5.970 12.646 16.786", "Al 4.472 10.562 16.800", "Ru 5.995 14.743 18.914", "Al 4.472 12.646 18.874", "Ru 8.944 2.107 6.250", "Al 7.453 -0.001 6.297", "Ru 8.944 4.215 8.375", "Al 7.453 2.107 8.349", "Ru 8.942 6.322 10.456", "Al 7.452 4.215 10.469", "Ru 8.943 8.431 12.574", "Al 7.453 6.323 12.574", "Ru 8.947 10.548 14.692", "Al 7.471 8.431 14.671", "Ru 8.942 12.646 16.801", "Al 7.453 10.538 16.781", "Ru 8.911 14.766 18.914", "Al 7.468 12.646 18.907", "Ta -1.490 12.646 18.875"]}}, "clean_slab_r2SCAN": {"work_function_eV": 4.8, "moment_muB_per_cell": 2.61, "largest_move_from_the_crystal's_sites_ang": 0.04}, "rigid_opening_with_guests_r2SCAN": {"columns": ["opening_ang", "energy_J_per_m2", "traction_GPa", "largest_moment_muB"], "rows": ["0 | 0.0 | -0.04 | –", "0.25 | 0.402 | 28.1 | –", "0.45 | 1.055 | 35.9 | –", "0.55 | 1.417 | 36.5 | 0.24", "0.65 | 1.782 | 36.1 | –", "0.9 | 2.619 | 30.8 | 0.35", "1.4 | 3.812 | 17.6 | 0.35", "2.2 | 4.679 | 6.03 | 0.35", "apart | 5.072 | – | 0.35"]}, "rigid_opening_clean_r2SCAN": {"columns": ["opening_ang", "energy_J_per_m2", "traction_GPa", "largest_moment_muB"], "rows": ["0 | 0.0 | 0.04 | –", "0.25 | 0.389 | 27.1 | –", "0.45 | 1.019 | 34.6 | –", "0.53 | 1.299 | 35.3 | –", "0.65 | 1.712 | 34.2 | 0.27", "0.9 | 2.511 | 29.4 | 0.34", "1.4 | 3.653 | 16.9 | 0.35", "2.2 | 4.492 | 5.88 | 0.33", "apart | 4.876 | – | 0.32"]}, "notes_on_the_results": {"doubts": ["From either of two starts, a single point for PBEsol's value kept under half the moments of the state that it repeats, so it may be another magnetic state's.", "From either of two starts, a single point for RPBE's value kept under half the moments of the state that it repeats, so it may be another magnetic state's.", "A trial of moments didn't converge, so a lower magnetic state may have been missed.", "r²SCAN gave the host's atoms at the faces moments of up to 0.35 μB, though the crystal isn't a magnet. It tends to overstate metals' magnetism."]}, "run_times": ["r²SCAN relaxation of the crystal, in VASP (2 atoms): 242 s on 16 vCPUs (AMD EPYC).", "a search of cuts and their faces on the learned potential PET-MAD (14 atoms): 96 s on 16 vCPUs (AMD EPYC).", "r²SCAN relaxation of a slab, in VASP, 2 runs (14 atoms): 678 to 755 s each on 16 vCPUs (AMD EPYC, Intel Xeon).", "r²SCAN relaxation of a slab, from a shake, in VASP (14 atoms): 1,520 s on 16 vCPUs (AMD EPYC).", "a search of faces in a wider cell on the learned potential PET-MAD (56 atoms): 302 s on 16 vCPUs (AMD EPYC).", "r²SCAN relaxation of a slab, in VASP, 2 runs (56 atoms): 4,438 to 8,946 s each on 32 vCPUs (AMD EPYC, Intel Xeon).", "r²SCAN relaxation of a slab, from a shake, in VASP (56 atoms): 13,866 s on 32 vCPUs (AMD EPYC).", "a search of a guest's sites on the learned potential PET-MAD (56 atoms): 79 s on 16 vCPUs (AMD EPYC).", "r²SCAN single point of the closed cell, in VASP, 3 runs (56 atoms): 1,090 to 2,466 s each on 32 vCPUs (AMD EPYC).", "r²SCAN single point of a slab, in VASP, 6 runs (56 atoms): 4,129 to 11,036 s each on 32 vCPUs (AMD EPYC, Intel Xeon).", "r²SCAN single point of a partly opened cut, in VASP, 14 runs (56 atoms): 2,129 to 28,823 s each on 32 vCPUs (AMD EPYC, Intel Xeon).", "PBEsol relaxation of the crystal, in VASP (2 atoms): 28 s on 16 vCPUs (AMD EPYC).", "PBEsol single point of the closed cell, in VASP, 2 runs (56 atoms): 920 to 1,179 s each on 32 vCPUs (AMD EPYC).", "PBEsol single point of a slab, in VASP, 8 runs (56 atoms): 2,849 to 12,418 s each on 32 vCPUs (AMD EPYC, Intel Xeon).", "PBEsol single point of a partly opened cut, in VASP, 3 runs (56 atoms): 1,486 to 4,448 s each on 32 vCPUs (AMD EPYC).", "RPBE relaxation of the crystal, in VASP (2 atoms): 31 s on 16 vCPUs (AMD EPYC).", "RPBE single point of the closed cell, in VASP, 2 runs (56 atoms): 760 to 1,236 s each on 32 vCPUs (AMD EPYC, Intel Xeon).", "RPBE single point of a slab, in VASP, 8 runs (56 atoms): 4,118 to 8,494 s each on 32 vCPUs (AMD EPYC, Intel Xeon).", "RPBE single point of a partly opened cut, in VASP, 3 runs (56 atoms): 1,496 to 5,167 s each on 32 vCPUs (AMD EPYC).", "r²SCAN+rVV10 single point of the closed cell, in VASP, 2 runs (56 atoms): 1,813 to 1,974 s each on 32 vCPUs (AMD EPYC, Intel Xeon).", "r²SCAN+rVV10 single point of a slab, in VASP, 6 runs (56 atoms): 3,779 to 13,232 s each on 32 vCPUs (AMD EPYC, Intel Xeon).", "r²SCAN+rVV10 single point of a partly opened cut, in VASP, 2 runs (56 atoms): 1,692 to 5,188 s each on 32 vCPUs (AMD EPYC, Intel Xeon).", "r²SCAN relaxation of the crystal with its guest, in VASP (56 atoms): 2,818 s on 32 vCPUs (AMD EPYC).", "r²SCAN trial of moments, in VASP (56 atoms): 2,677 s on 32 vCPUs (Intel Xeon)."]}